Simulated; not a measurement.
{"material": "Im-3m Nb(110) on P31c Si₃N₄(10-10)", "family": "metals on semiconductors and insulators", "design": {"substrate": "Si3N4 P31c", "film": "Nb", "fit": 1}, "method": "One abrupt interface between two stoichiometric slabs in vacuum, at 0 K, with the film strained to the substrate. Indices are on the axes of each space group's standard setting. Each crystal was relaxed beforehand in r²SCAN+rVV10 in VASP. The learned potential PET-MAD ranked its faces and endings, and with D3 chose the arrangement, and but for magnetic metals and some other magnets set the film's thinning and inner displacements and each slab's far face, which DFT holds as they are. r²SCAN+rVV10 in our DFT code (PAW, 480 eV, dipole correction) relaxed up to 6 Å on each side of the interface, and the same atoms of each slab alone, for up to three pairs of endings. The values are those of the pair with the highest work of separation less the cost of its two cuts, which is the potential's less what the bare slabs gain in DFT. Band edges are those of the unstrained bulk crystals in HSE06, plus any spin–orbit shift from r²SCAN in VASP, lined up by the atoms' potentials in each slab's middle, and followed to the interface along any field there.", "check_against_measurements": {"summary": "The barriers were compared with published measurements on 249 pairs, whatever face was measured and with a pair's two barriers related by its measured gap, and were 0.45 eV off for electrons and 0.53 for holes (root mean square), with the largest misses on wide gaps. Their differences between two substrates under one metal beat predicting none, though for electrons only narrowly without the gaps of over 5 eV, but those between two metals on one substrate didn't: they were 0.44 eV off against 0.38, though 70% of those measured at 0.2 eV or more had the right sign. The works were compared with those of 62 pairs, mostly from liquid drops on ceramics or glass and then raised by 28% (the median by which the solid metals' calculated surface energies exceed their liquids' measured surface tensions), and were 0.76 J/m² too high on average, most of all on nitrides, SiC and diamond, and their differences were worse than predicting none (1.04 against 0.54 J/m²). The dipole is unchecked. Where two metals' barriers were calculated to differ by 0.65 eV or more, the measured difference was typically a third of that, so a ranking of metals is the calculation's, and may not hold in real contacts. The 25 electron barriers that were calculated at 0.6 eV or less, with 1.5 eV or more for holes, were 0.5 eV too low on average. About a fifth of the library was added after this comparison: most of its magnets, ordered alloys and semimetals, every crystal of over 24 atoms, and those with Pr, Nd or a noble gas. Eleven electron barriers with those metals, seven of them Cr's, were then 0.77 eV off, or 0.43 without Cr on BN, which was 2.2 eV too low. Three more were stopped unfinished.", "properties": {"electron barrier": {"bar": "missed, with an error in a change of substrate of 0.63 eV, against a bar of 0.40 and 1.31 for predicting no change", "least_change_taken_as_resolved": "0.65 eV"}, "hole barrier": {"bar": "missed, with an error in a change of substrate of 0.80 eV, against a bar of 0.40 and 1.71 for predicting no change", "least_change_taken_as_resolved": "0.8 eV"}}, "failed": {"a barrier's change between two metals on one substrate": "an error of 0.44 eV, against a bar of 0.40 and 0.38 for predicting no change", "work of separation": "an error in a change of 1.04 J/m², against a bar of 0.45 and 0.54 for predicting no change"}}, "known_limit": "Against measurements of liquid metals on crystals with a gap, this method's works of separation did worse than predicting no change. They are those of ideal, clean faces, and can be many times the measured ones, above all on diamond, SiC and nitrides.", "warnings": ["Only those faces of Si₃N₄ that have small cells were tried, so it may have one of lower energy.", "Nothing tests how far the two crystals would react in time, or whether this interface could be grown. Other faces, endings or oxygen contents can give very different values."], "caution": "Some of these results are doubtful; see the notes after them.", "substrate": {"formula": "Si3N4", "space_group": "P31c", "lattice_lengths_A": [7.744, 7.744, 5.614], "face": "(10-10)", "cells_in_the_ending": 1, "outer_planes_before_relaxing": "N₂, Si₂N at 0.5 Å, Si at 1.1 Å, Si at 1.7 Å (the cut goes through a plane of N₄, and leaves it partly filled, with N₂)", "on_the_relaxed_bare_face": "each element's outermost atom lies at a depth of 0.0 Å for N and 0.7 Å for Si", "hse06_gap_eV": 6.14, "r2scan_rvv10_gap_without_spin_orbit_coupling_eV": 5.31, "spin_orbit_coupling_included": false, "bare_ionisation_energy_eV": 8.44, "bare_electron_affinity_eV": 2.29}, "film": {"formula": "Nb", "space_group": "Im-3m", "lattice_lengths_A": [3.294, 3.294, 3.294], "face": "(110)", "cells_in_the_ending": 1, "outer_planes_before_relaxing": "Nb, Nb at 2.3 Å", "note": "The lattice lengths are the unstrained crystal's, and the bare levels the strained film's.", "bare_work_function_eV": 4.79}, "fit": "6 cells of Nb(110) on 1 of Si₃N₄(10-10), with [1-1-1] along [0001], in 43.5 Å² and 114 atoms; the film is strained by −1.6% and −4.0% in the plane and +4.6% along its normal", "values": {"electron_barrier_eV": 3.66, "hole_barrier_eV": 2.48, "work_of_separation_J_per_m2": 4.01, "shortest_distance_across_A": 2.15, "interface_dipole_eV": -1.16}, "standard_errors": {}, "definitions": {"electron_barrier_eV": "The substrate's conduction edge less the Fermi level.", "hole_barrier_eV": "The Fermi level less the substrate's valence edge.", "work_of_separation_J_per_m2": "The energy to part the interface into two relaxed slabs, with the film still strained.", "shortest_distance_across_A": "The shortest distance between an atom of the substrate and one of the film.", "interface_dipole_eV": "How far joining raises the film's levels against the substrate's, from where a common vacuum level puts them."}, "search": ["the learned potential PET-MAD, with D3's dispersion, relaxed 32 placings of 2 pairs of endings, and has a work of separation of 4.00 J/m² for this one", "Si₃N₄ ends, before relaxing and in one cell of its face, in N₂, Si₂N at 0.5 Å, Si at 1.1 Å, Si at 1.7 Å (the cut goes through a plane of N₄, and leaves it partly filled, with N₂)"], "other_endings": ["in the same DFT with Si₃N₄ ending in Si, SiN at 0.7 Å, N₄ at 1.2 Å, Si at 1.7 Å (the cut goes through a plane of Si₂, and leaves it partly filled, with Si), which ranks 0.53 J/m² behind: electron barrier 3.76 eV, hole barrier 2.38 eV, dipole −0.88 eV and work of separation 3.25 J/m², with a bare ionisation energy of 8.05 eV for Si₃N₄ and Nb–N nearest across (its joined cell's furthest atom, of Si, moved 1.22 Å; less sure, for states deep in a bare slab's gap, a rearranged joined cell and a rearranged bare slab)"], "bonding": "shortest distance across 2.15 Å (Nb–N, the film's atom first); contacts within 1.17 times their covalent radii and 0.7 Å of both atoms' shortest: Nb–N 18.4 per nm² at 2.15–2.42 Å, Nb–Si 16.1 per nm² at 2.58–3.02 Å", "structure": {"cell_A": [[5.614, 0.0, 0.0], [0.0, 7.744, 0.0], [0.0, 0.0, 44.8]], "symbols": "N N N Si Si Si Si N N N N N Si Si Si Si N N N N N Si Si Si Si N N N N N N Si Si Si Si N N N N N Si Si Si Si N N N N N Si Si Si Si N N N N N N Si Si Si Si N N N N N Si Si Si Si N N N N N Si Si Si Si N N N Nb Nb Nb Nb Nb Nb Nb Nb Nb Nb Nb Nb Nb Nb Nb Nb Nb Nb Nb Nb Nb Nb Nb Nb Nb Nb Nb Nb Nb Nb", "substrate_atoms": 84, "positions_from_the_learned_potential_A": [[2.78, 3.97, 7.31], [0.84, 6.24, 6.73], [1.52, 1.29, 6.91], [0.68, 0.01, 7.42], [1.84, 5.33, 7.61], [1.75, 2.57, 7.92], [4.16, 3.57, 8.58], [0.14, 2.8, 8.82], [3.02, 2.41, 9.12], [5.45, 0.0, 8.96], [1.54, 5.55, 9.28], [4.27, 5.07, 9.48], [5.6, 6.18, 9.74], [5.58, 1.43, 10.01], [2.8, 5.23, 10.4], [2.79, 2.24, 10.77], [1.44, 1.18, 10.98], [4.35, 1.65, 11.27], [2.49, 3.85, 11.37], [0.18, 6.54, 11.43], [2.99, 6.52, 11.52], [1.59, 7.45, 11.88], [4.45, 6.43, 12.47], [4.45, 1.63, 13.01], [2.81, 4.09, 13.04], [4.34, 4.9, 13.28], [3.02, 2.45, 13.57], [1.64, 7.74, 13.59], [4.45, 7.74, 13.59], [0.22, 2.45, 13.61], [1.53, 4.9, 13.89], [5.61, 4.09, 14.14], [1.64, 1.63, 14.17], [1.64, 6.43, 14.71], [4.45, 7.43, 15.29], [0.22, 6.5, 15.7], [3.02, 6.54, 15.72], [5.3, 3.87, 15.83], [1.53, 1.69, 15.9], [4.34, 1.16, 16.21], [5.61, 2.3, 16.48], [5.61, 5.22, 16.86], [2.81, 1.35, 17.03], [2.81, 6.17, 17.41], [1.53, 5.03, 17.68], [4.34, 5.56, 17.99], [2.49, 7.74, 18.06], [0.22, 2.66, 18.16], [3.02, 2.63, 18.18], [1.64, 3.56, 18.6], [4.45, 2.56, 19.18], [4.45, 5.5, 19.72], [2.81, 0.22, 19.75], [4.34, 1.03, 19.99], [3.02, 6.32, 20.28], [1.64, 3.87, 20.3], [4.45, 3.87, 20.3], [0.22, 6.32, 20.32], [1.53, 1.03, 20.6], [5.61, 0.22, 20.85], [1.64, 5.5, 20.87], [1.65, 2.56, 21.41], [4.45, 3.56, 22.0], [0.23, 2.63, 22.41], [3.03, 2.66, 22.43], [5.29, 0.0, 22.53], [1.52, 5.55, 22.59], [4.33, 5.03, 22.93], [0.01, 6.18, 23.18], [0.03, 1.35, 23.55], [2.78, 5.23, 23.71], [2.8, 2.3, 24.11], [1.53, 1.16, 24.42], [4.36, 1.72, 24.66], [2.46, 3.87, 24.75], [0.23, 6.54, 24.87], [2.98, 6.51, 24.87], [1.62, 7.46, 25.47], [4.43, 6.37, 25.8], [4.53, 1.61, 26.36], [2.78, 4.14, 26.42], [4.39, 4.88, 26.69], [3.11, 2.47, 27.02], [4.29, 7.65, 26.95], [5.61, 0.71, 38.07], [4.68, 7.16, 35.76], [0.0, 0.71, 33.32], [4.69, 7.18, 30.87], [0.1, 0.62, 28.45], [0.93, 5.87, 38.07], [0.0, 4.58, 35.76], [0.94, 5.87, 33.32], [0.01, 4.6, 30.87], [1.07, 5.75, 28.34], [1.87, 3.29, 38.07], [0.94, 2.0, 35.76], [1.87, 3.29, 33.32], [0.93, 1.98, 30.94], [1.88, 3.26, 28.68], [2.8, 0.71, 38.07], [1.87, 7.16, 35.76], [2.81, 0.71, 33.32], [1.87, 7.14, 30.85], [2.78, 0.72, 28.36], [3.74, 5.87, 38.07], [2.81, 4.58, 35.76], [3.74, 5.87, 33.32], [2.83, 4.59, 30.92], [3.77, 5.9, 28.5], [4.68, 3.29, 38.07], [3.74, 2.0, 35.76], [4.68, 3.29, 33.32], [3.75, 1.99, 30.88], [4.73, 3.29, 28.39]], "relaxed_positions_A": [[2.78, 3.97, 7.31], [0.84, 6.24, 6.73], [1.52, 1.29, 6.91], [0.68, 0.01, 7.42], [1.84, 5.33, 7.61], [1.75, 2.57, 7.92], [4.16, 3.57, 8.58], [0.14, 2.8, 8.82], [3.02, 2.41, 9.12], [5.45, 0.0, 8.96], [1.54, 5.55, 9.28], [4.27, 5.07, 9.48], [5.6, 6.18, 9.74], [5.58, 1.43, 10.01], [2.8, 5.23, 10.4], [2.79, 2.24, 10.77], [1.44, 1.18, 10.98], [4.35, 1.65, 11.27], [2.49, 3.85, 11.37], [0.18, 6.54, 11.43], [2.99, 6.52, 11.52], [1.59, 7.45, 11.88], [4.45, 6.43, 12.47], [4.45, 1.63, 13.01], [2.81, 4.09, 13.04], [4.34, 4.9, 13.28], [3.02, 2.45, 13.57], [1.64, 7.74, 13.59], [4.45, 7.74, 13.59], [0.22, 2.45, 13.61], [1.53, 4.9, 13.89], [5.61, 4.09, 14.14], [1.64, 1.63, 14.17], [1.64, 6.43, 14.71], [4.45, 7.43, 15.29], [0.22, 6.5, 15.7], [3.02, 6.54, 15.72], [5.3, 3.87, 15.83], [1.53, 1.69, 15.9], [4.34, 1.16, 16.21], [5.61, 2.3, 16.48], [5.61, 5.22, 16.86], [2.81, 1.35, 17.03], [2.81, 6.17, 17.41], [1.53, 5.03, 17.68], [4.34, 5.56, 17.99], [2.49, 7.74, 18.06], [0.22, 2.66, 18.16], [3.02, 2.63, 18.18], [1.64, 3.56, 18.6], [4.45, 2.56, 19.18], [4.45, 5.5, 19.72], [2.81, 0.22, 19.75], [4.34, 1.03, 19.99], [3.02, 6.32, 20.28], [1.64, 3.87, 20.3], [4.45, 3.87, 20.3], [0.22, 6.32, 20.32], [1.53, 1.03, 20.6], [5.61, 0.22, 20.85], [1.64, 5.5, 20.87], [1.65, 2.56, 21.42], [4.45, 3.56, 22.0], [0.23, 2.63, 22.41], [3.03, 2.66, 22.43], [5.31, 0.01, 22.54], [1.52, 5.55, 22.6], [4.34, 5.04, 22.92], [0.01, 6.18, 23.19], [0.03, 1.35, 23.57], [2.79, 5.24, 23.72], [2.8, 2.3, 24.12], [1.54, 1.16, 24.43], [4.36, 1.72, 24.68], [2.48, 3.88, 24.76], [0.23, 6.53, 24.88], [3.0, 6.51, 24.87], [1.63, 7.45, 25.47], [4.43, 6.36, 25.82], [4.49, 1.61, 26.38], [2.76, 4.14, 26.44], [4.38, 4.88, 26.72], [3.07, 2.46, 27.02], [4.29, 7.65, 26.96], [5.61, 0.73, 38.08], [4.68, 7.19, 35.76], [0.0, 0.74, 33.33], [4.67, 7.19, 30.91], [0.04, 0.61, 28.49], [0.93, 5.9, 38.08], [-0.0, 4.61, 35.76], [0.94, 5.9, 33.33], [-0.0, 4.6, 30.86], [1.03, 5.7, 28.36], [1.87, 3.31, 38.08], [0.93, 2.02, 35.76], [1.87, 3.32, 33.33], [0.92, 1.98, 30.94], [1.83, 3.19, 28.64], [2.8, 0.73, 38.08], [1.87, 7.19, 35.76], [2.81, 0.74, 33.33], [1.87, 7.14, 30.86], [2.74, 0.67, 28.39], [3.74, 5.9, 38.08], [2.81, 4.61, 35.76], [3.74, 5.9, 33.33], [2.8, 4.58, 30.94], [3.74, 5.88, 28.52], [4.67, 3.31, 38.08], [3.74, 2.02, 35.76], [4.68, 3.32, 33.33], [3.74, 2.0, 30.91], [4.68, 3.25, 28.43]], "largest_force_eV_per_A": 0.043}, "notes_on_the_results": {"warnings": ["Si₃N₄'s bare levels, and so the dipole, are those of its partly filled plane, and may be far from a real surface's. So may the line-up, where the crystals hardly bond.", "Alone, the slab of Si₃N₄ has rearranged, moving an atom of N by 1.2 Å. Its bare levels are that slab's, and the work is measured against it."]}, "run_times": ["structure search with the learned potential PET-MAD and D3 (114 atoms): 269 s on 16 vCPUs (Intel Xeon).", "r²SCAN+rVV10 potentials and edges of a bulk crystal in our DFT code (28 atoms): 8 s on 16 vCPUs (AMD EPYC).", "HSE06 band edges of a bulk crystal in our DFT code (28 atoms): 12 s on 16 vCPUs (AMD EPYC).", "r²SCAN+rVV10 relaxation of a slab in our DFT code, 5 runs (30 to 114 atoms): 54 to 423 s each on 16 vCPUs (Intel Xeon).", "r²SCAN+rVV10 single point of a slab in our DFT code, 5 runs (30 to 114 atoms): 11 to 269 s each on 16 vCPUs (AMD EPYC, Intel Xeon)."]}